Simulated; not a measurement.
{"property": "binding of a point defect to a dislocation", "host": "Cu", "host_structure": "fcc", "dislocation": "1/2⟨110⟩ 60° dislocation", "burgers_vector": "1/2⟨110⟩, 2.52 Å long", "line": "⟨110⟩", "glide_plane": "{111}", "defect": "In in place of Cu", "series": ["Substitutes for Cu, and its vacancy, at the 1/2⟨110⟩ 60° dislocation in Cu, by defect", "In in place of Cu at the dislocations of Cu, by dislocation", "Substitutional In at the 1/2⟨110⟩ 60° dislocation in fcc elements, by host"], "definition": "The defect's energy in the perfect crystal less that at its best place found at the core, each over the same cell without it, so that a positive value means attraction. The defect is defined by the atoms added and removed, and may take any shape.", "cell": "A periodic cell of 630 atoms, 7.6 Å long along the line, has two straight dislocations of opposite sign. Each lies 22 Å from the nearest other, and the cell was strained to cancel its mean normal stresses across the line, which leaves shear stresses of up to 0.9 GPa. Like dislocations repeat every 38 Å on a glide plane, which makes a split or spread core narrower than a lone one. One dislocation takes the defect.", "method": "Plane-wave PAW DFT in our DFT code, at 0 K, with no vibrations or spin–orbit coupling. Every run has a cutoff of 330 eV (the middle of its fade, and below the program's default for many elements), with our DFT code's larger frozen core for Cu, and Gaussian smearing of 0.25 eV. PBEsol relaxed the structures, at its own lattice. The values in r²SCAN and RPBE are single points on those, scaled to each one's own volume. Each supercell's energy follows our DFT code's search for lower electronic states, magnetic ones included. The reference is a perfect supercell of 243 atoms with the same length along the line. Forces are under 0.02 eV/Å, with the atoms over 10 Å across the line from the defect held, on a 1×1×2 k-mesh that is shifted by a quarter step. Half-shifted meshes of 2×3×8 and 3×3×8 in the two cells, run from the same moments with no new search, change PBEsol's binding by -0.09 eV, which is added to each method's value. They also decide between places within 0.08 eV.", "search": "At the core the learned potential PET-MAD made 42 relaxations, from unlike sites and from random leaps. DFT relaxed 4 structures: the lowest of those and some sites picked for their strain or bonding. The perfect crystal was searched likewise, with 1 in DFT.", "known_errors": "This kind of calculation narrowly missed its check against measurements. r²SCAN gave 9 of 13 bindings within a factor of 1.5 (median error 18%), while H in Al, N in Fe, O in Ta and Ag in Al were 36 to 70% too weak. Differences between like cases had 13 of 16 signs right, but a median error of 53%, where 50% was allowed. That covers only the hosts Al, Fe, Ni, Cu, Ag, Ta and W. In a test with embedded-atom potentials, this cell bound a vacancy 15% more strongly in Al and 26% more strongly in Cu than a cell over twice as wide. In 5 DFT repeats, a line at least half as long again changed the binding by 0.015 eV (3%) on average. In 11 random cases, a search twice as wide and from another seed changed none by over 0.03 eV (3%). On nine bindings in Al, Cu, Mo and W, eight of them in smaller cells, r²SCAN in VASP differed by 0.012 eV (2%) on average, and by at most 0.035 eV (9%). On 27 in Al, Nb and Ta it differed by 0.029 eV (4%) on average, and most for Fe, whose moments differed too: by 0.12 eV (14%) in Ta, and by 0.23 eV in Nb, where our DFT code found no binding. In 58 tests of r²SCAN, PBEsol and RPBE on small cells, these settings gave forces within 0.5% of those at 600 eV with the default cores.", "binding_energy_eV": {"PBEsol": 0.44, "r²SCAN": 0.43, "RPBE": 0.35}, "agreement": "All find attraction. They span 0.09 eV, or 22% of their mean size.", "by_place": {"about": "PBEsol's binding at each unlike place that it relaxed, on the relaxations' mesh, plus the finer meshes' change of the best place's binding. So the other rows can be 0.1 eV off.", "columns": ["x from the core's middle (Å)", "y", "the clean site's volume (% over the crystal's)", "nearest atoms", "binding (eV)"], "rows": [[-3.2, 1.3, 5.9, "13 Cu at 2.56–2.99 Å", 0.44], [-5.5, 1.3, 5.1, "13 Cu at 2.56–3.03 Å", 0.4], [15.7, -0.4, -0.2, "12 Cu at 2.57–2.62 Å", -0.01, "between the dislocations"], [-3.4, -0.8, -2.9, "12 Cu at 2.51–3.05 Å", -0.25]]}, "structures_in_PBEsol": {"about": "Of the main states. Atoms are given in Å from the guest, with z along the line, and at the core y normal to {111}. The crystal's nearest neighbours are 2.52 Å apart. A Löwdin charge depends on its basis, and suits only a comparison of the two places.", "clean_core": {"atoms_unlike_the_crystal's_by_common_neighbour_analysis_in_2.52_ang_of_line": {"hcp": 6, "other": 5}}, "at_the_core": {"ang_from_the_core's_middle": 3.5, "side": "away from the extra half-plane (stretched)", "clean_site's_Voronoi_volume_percent_over_the_crystal's": 5.9, "nearest_atoms": "13 Cu at 2.56–2.99 Å", "ang_off_its_site": 0.01, "host_atoms_that_moved_over_0.3_bonds": 0, "Lowdin_charge_e": -1.44, "moment_added_to_the_cell_muB": 0.0, "atoms": ["In 0.00 0.00 0.00", "Cu -0.11 -2.23 1.24", "Cu -0.05 -0.02 2.58", "Cu -0.04 -0.03 -2.58", "Cu -0.85 2.12 -1.21", "Cu -0.10 -2.22 -1.34", "Cu 1.56 2.09 0.11", "Cu -0.84 2.10 1.38", "Cu 2.43 0.01 1.28", "Cu 2.43 0.00 -1.28", "Cu -2.45 0.08 -1.27", "Cu -2.46 0.08 1.29", "Cu 1.95 -2.11 -0.06", "Cu -2.16 -2.06 -0.04", "Cu 1.47 2.01 -2.41", "Cu 1.47 2.01 2.63", "Cu -3.10 2.15 0.08"]}, "in_the_perfect_crystal": {"nearest_atoms": "12 Cu at 2.58–2.61 Å", "ang_off_its_site": 0.0, "host_atoms_that_moved_over_0.3_bonds": 0, "Lowdin_charge_e": -1.48, "moment_added_to_the_cell_muB": 0.0, "atoms": ["In 0.00 0.00 0.00", "Cu 0.00 0.00 -2.58", "Cu 0.00 0.00 2.58", "Cu 0.76 -2.13 -1.29", "Cu -0.76 2.13 1.29", "Cu -2.26 0.00 1.29", "Cu 2.26 0.00 -1.30", "Cu 1.51 2.13 0.00", "Cu -1.51 -2.13 0.00", "Cu -2.26 0.00 -1.29", "Cu 2.26 0.00 1.29", "Cu -0.76 2.13 -1.30", "Cu 0.76 -2.13 1.30", "Cu -1.46 -2.06 -2.52", "Cu 1.46 2.06 2.52", "Cu -1.46 -2.06 2.52", "Cu 1.46 2.06 -2.52", "Cu -2.92 2.07 0.00", "Cu 2.92 -2.07 0.00"]}}, "run_times": ["PBEsol relaxation of the host alone in the dipole's cell, with a search for lower electronic states, in our DFT code (630 atoms): 127 s on one H100.", "a search of a defect's sites and shapes, with the learned potential PET-MAD, 2 runs (243 to 630 atoms): 85 to 152 s each on 16 vCPUs (AMD EPYC).", "PBEsol relaxation of the defect in the dipole's cell, with a search for lower electronic states, in our DFT code, 4 runs (630 atoms): 119 to 120 s each on one H100.", "PBEsol single point of the host alone in the dipole's cell, on a finer mesh, in our DFT code (630 atoms): 132 s on one H100.", "PBEsol single point of the defect in the dipole's cell, on a finer mesh, in our DFT code, 2 runs (630 atoms): 241 to 251 s each on one H100.", "r²SCAN single point of the defect in the dipole's cell, with a search for lower electronic states, in our DFT code (630 atoms): 185 s on one H100.", "r²SCAN single point of the host alone in the dipole's cell, with a search for lower electronic states, in our DFT code (630 atoms): 168 s on one H200.", "RPBE single point of the defect in the dipole's cell, with a search for lower electronic states, in our DFT code (630 atoms): 110 s on one H100.", "RPBE single point of the host alone in the dipole's cell, with a search for lower electronic states, in our DFT code (630 atoms): 108 s on one H200.", "PBEsol relaxation of the host alone in the perfect supercell, with a search for lower electronic states, in our DFT code (243 atoms): 452 s on 16 vCPUs (AMD EPYC).", "PBEsol relaxation of the defect in the perfect supercell, with a search for lower electronic states, in our DFT code (243 atoms): 479 s on 16 vCPUs (AMD EPYC).", "PBEsol single point of the host alone in the perfect supercell, on a finer mesh, in our DFT code (243 atoms): 25 s on one H100.", "PBEsol single point of the defect in the perfect supercell, on a finer mesh, in our DFT code (243 atoms): 22 s on one H100.", "r²SCAN single point of the defect in the perfect supercell, with a search for lower electronic states, in our DFT code (243 atoms): 28 s on one H100.", "r²SCAN single point of the host alone in the perfect supercell, with a search for lower electronic states, in our DFT code (243 atoms): 711 s on 16 vCPUs (AMD EPYC).", "RPBE single point of the defect in the perfect supercell, with a search for lower electronic states, in our DFT code (243 atoms): 20 s on one H100.", "RPBE single point of the host alone in the perfect supercell, with a search for lower electronic states, in our DFT code (243 atoms): 420 s on 16 vCPUs (AMD EPYC)."]}